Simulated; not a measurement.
{"reaction": "Ti(N(CH3)2)2Cl2 + HCOOH → Ti(N(CH3)2)2(HCOO)Cl + HCl", "what": "Protolysis in the gas: the HCOO of HCOOH takes the place of Cl on Ti, and that leaves with its H.", "abbreviations": {"HCOO": "formate"}, "about": "One reaction of two uncharged molecules in the gas. The first is a precursor for atomic layer or chemical vapour deposition, a fragment of one or the product of its earlier exchanges, and the other a co-reactant, etchant, by-product or radical that it may meet. Such reactions run where doses overlap, and are only analogues of those on a surface. The reaction was listed by rule, so the same pair may react faster in another way, and its molecules may never have been made. Each is taken as a monomer, though some, such as BH3 and many of Al's, dimerise. Formulas show which atoms are joined, and no multiple bonds.", "method": {"program": "PySCF 2.15.1, in Gaussian basis sets with density fitting. Elements beyond Kr have scalar-relativistic core potentials, and lighter ones no relativity.", "search": "The learned potential OrbMol-v2 searched each molecule's shapes, conformers and spins. It sought the path from random guesses with the bonds half made, and by drawing the free molecules together, and followed each saddle down on both sides. Isomers of one complex are taken to interconvert freely.", "structures": "The lowest few forms of each molecule and the lowest path's saddles were relaxed in ωB97X-D3(BJ), in def2-TZVP with def2-SVP on C and H. So were that path's intermediates, and the reactants' complex and the deepest one where the potential binds them by over 34 kJ/mol, in one whole spin. That functional also gave the harmonic vibrations (by finite differences), the dipoles, the Mayer bond orders and the Hirshfeld charges, whose free atoms are spherical, spin-restricted Hartree–Fock ones.", "energies": "Single points on those structures in def2-TZVPD, with no counterpoise correction. ωB97M-V is the main method, and each molecule has the spin that is lowest in it. Open shells are unrestricted, and so is a singlet saddle, pair's complex or molecule with a partly filled d shell, where ωB97X-D3(BJ) finds that lower. Those states were tested for stability only in that functional, from which the others start. The d⁰ molecules of Cr, Ru and Os were tested too, unless a doubt says otherwise, but are taken as open shells only where all four functionals prefer that by 8 kJ/mol or more, since exact exchange favours it. Other singlet molecules are restricted and untested. r²SCAN has no exact exchange, and usually puts barriers too low. Spin–orbit coupling is left out, but for the levels of free O, OH and halogen atoms, which are from separate first-order PBE0 runs in our DFT code.", "thermal_terms": "Ideal gases at 1 bar, of rigid rotors with unscaled harmonic vibrations, each in one conformer. The entropy of modes under about 100 cm⁻¹ is damped by Grimme's formula. All the methods share these terms.", "rates": "Transition-state theory from the free reactants over each saddle, with Eckart's tunnelling. That is in series with their meeting, as hard spheres 5 Å across, and with the products' parting, by detailed balance with such a meeting (or for a single product, with its falling apart at kT/h). They're forward rates, in the limit of high pressure, with any complex in a steady state. An error of 10 kJ/mol changes one eightfold at 300 °C. The shared entropies' error can be tenfold too, and isn't in the spread."}, "known_errors": ["Against measurements on small molecules, ωB97M-V missed three of our five marks. Its reaction enthalpies are off by 7 kJ/mol on average (8%) in 27 cases with no transition metal, which passed, and by 20 (24%) in 14 with one, which missed. Its 16 rates of abstraction are off threefold on average, which passed. Its 12 other rates are off twentyfold, and their changes between like cases by 106%, which missed. The worst are its only two of transition metals: Ti(NMe2)4 with NH3 is ten million times too slow, for no known reason, and Fe(CO)4 with H2, which changes spin, 20,000 times too fast. Its 20 activation energies are off by 7 kJ/mol (42%), which missed. In that order CCSD(T), which lacks that Ti case, is off by 6%, 16%, elevenfold, eightfold and 21%. Four more cases have no calculated rate. Nearly all the rates are of silanes and germanes, and none is of Mo, W, Ru, Rh or Ir, nor of an exchange between centres, a silylation, an addition to an oxo or a transfer of O.", "In 47 random cases with a rate, most of them small, a separate search from other random starts gave one over ten times higher in 1 (2%), by 300,000 times, and over ten times lower in 2.", "DFT refines only the potential's lowest saddle for a stage, unless that fails. "], "molecules": {"Ti(N(CH3)2)2Cl2": {"spin": "singlet", "reacting_bonds": ["Ti–Cl 2.23 Å, order 1.03"], "dipole_D": 4.69, "symmetry_number": 1}, "HCOOH": {"spin": "singlet", "reacting_bonds": ["H–O 0.97 Å, order 0.95"], "dipole_D": 1.52, "symmetry_number": 1}, "Ti(N(CH3)2)2(HCOO)Cl": {"spin": "singlet", "reacting_bonds": ["Ti–O 2.12 Å, order 0.54; summed over that group's 2 donor atoms, 1.02"], "dipole_D": 3.7, "symmetry_number": 1}, "HCl": {"spin": "singlet", "reacting_bonds": ["H–Cl 1.28 Å, order 0.99"], "dipole_D": 1.26, "symmetry_number": 1}}, "reaction_enthalpy_at_298_K_kJ_mol": {"ωB97M-V": 10.8, "PW6B95-D3(BJ)": 13.5, "PBE0-D3(BJ)": 20.3, "r²SCAN-D4": 12.3, "range": "9.5 kJ/mol, 67% of their mean size", "signs": "agree"}, "of_which_zero_point_kJ_mol": -10.1, "reaction_entropy_at_298_K_J_mol_K": -38.5, "ωB97M-V_reaction_free_energy_at_1_bar_kJ_mol": {"100 °C": 25.1, "200 °C": 28.6, "300 °C": 31.9, "400 °C": 35.0}, "paths": [{"whole_spin": "singlet", "tries": 184, "path": "The lowest found. A lower one may exist.", "stages": [{"saddle_between": "the reactants' complex and the products' complex, by descents on the potential, whose saddle is like this one", "imaginary_mode_cm-1": "117i", "enthalpy_over_the_free_reactants_at_298_K_kJ_mol": {"ωB97M-V": 2.6, "PW6B95-D3(BJ)": 2.9, "PBE0-D3(BJ)": -1.4, "r²SCAN-D4": -7.2, "range": "10.1 kJ/mol, of values near zero", "signs": "differ"}, "of_which_zero_point_kJ_mol": -8.1, "entropy_at_298_K_J_mol_K": -180.1, "parting": ["Ti–Cl 3.03 Å, order 0.27", "H–O 1.44 Å, order 0.23"], "forming": ["Ti–O 1.94 Å, order 0.53", "H–Cl 1.39 Å, order 0.74"], "charge_on_the_first_reactants_atoms_e": 0.07, "structure_Å": "Ti 0.00 0.00 0.00; C 2.39 0.85 -1.22; H 2.49 1.91 -1.53; H 3.40 0.41 -1.14; H 1.84 0.32 -2.02; N 1.68 0.75 0.04; C 2.31 1.42 1.16; H 1.67 1.35 2.06; H 3.27 0.94 1.41; H 2.49 2.48 0.93; C -1.25 -2.29 -0.94; H -1.37 -3.22 -0.36; H -2.05 -1.60 -0.65; H -1.39 -2.52 -2.02; N 0.05 -1.69 -0.71; C 1.18 -2.54 -1.03; H 1.16 -2.83 -2.10; H 2.12 -2.01 -0.83; H 1.17 -3.45 -0.42; Cl -1.04 1.18 -1.62; Cl 1.16 -1.53 2.34; O -1.30 0.27 1.41; C -1.93 -0.27 2.39; H -2.90 0.21 2.64; O -1.55 -1.23 3.05; H -0.17 -1.50 2.74"}], "lowest_complexes_found": [{"what": "the reactants' complex", "enthalpy_over_the_free_reactants_at_298_K_kJ_mol": {"ωB97M-V": -40.7, "PW6B95-D3(BJ)": -39.1, "PBE0-D3(BJ)": -39.2, "r²SCAN-D4": -42.8, "range": "3.7 kJ/mol, 9% of their mean size", "signs": "agree"}, "entropy_at_298_K_J_mol_K": -171.1, "parting": ["Ti–Cl 2.33 Å, order 0.81", "H–O 0.99 Å, order 0.88"], "forming": ["Ti–O 2.41 Å, order 0.22", "H–Cl 2.10 Å, order 0.15"], "charge_on_the_first_reactants_atoms_e": -0.09}]}], "rates": {"°C": [100, 200, 300, 400], "log10_rate_constant_cm3_per_molecule_and_s": {"ωB97M-V": [-16.2, -16.0, -15.9, -15.7], "PW6B95-D3(BJ)": [-16.3, -16.1, -15.9, -15.7], "PBE0-D3(BJ)": [-15.7, -15.6, -15.5, -15.4], "r²SCAN-D4": [-14.9, -15.0, -15.0, -15.0], "range": [1.4, 1.1, 0.9, 0.7]}, "ωB97M-V_log10_chance_per_collision": [-6.8, -6.6, -6.5, -6.4], "ωB97M-V_limited_at_300_°C_by": "a saddle", "ωB97M-V_tunnelling_factor_at_the_highest_saddle": [1.0, 1.0, 1.0, 1.0]}, "doubts": ["Some of these results are doubtful; see the notes after them."], "notes_on_the_results": {"doubts": ["DFT didn't confirm the potential's lowest saddle for a stage of the singlet path, so the one given is from its next, which was up to 39 kJ/mol higher."]}, "run_times": ["search over shapes, conformers and spins, with the learned potential OrbMol-v2, 4 runs (2 to 24 atoms): 10 to 208 s each on 4 vCPUs (AMD EPYC).", "ωB97X-D3(BJ) relaxations and vibrations, and single points in four functionals, in PySCF (21 atoms): 2,539 s on 8 vCPUs (AMD EPYC).", "ωB97X-D3(BJ) relaxations and vibrations, and single points in four functionals, in PySCF, 2 runs (2 to 5 atoms): 8 to 63 s each on 4 vCPUs (AMD EPYC).", "ωB97X-D3(BJ) relaxations and vibrations, and single points in four functionals, in PySCF (24 atoms): 2,283 s on 16 vCPUs (AMD EPYC).", "search for a reaction's path, with the learned potential OrbMol-v2, 2 runs (26 atoms): 995 to 1,570 s each on 16 vCPUs (AMD EPYC).", "ωB97X-D3(BJ) saddle search and vibrations, and single points in four functionals, in PySCF (26 atoms): 5,651 s on 16 vCPUs (AMD EPYC).", "ωB97X-D3(BJ) relaxation of a complex, its vibrations, and single points in four functionals, in PySCF (26 atoms): 4,028 s on 16 vCPUs (Intel Xeon)."]}